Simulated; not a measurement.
{"material": "amorphous Ge₃₂Sb₉Si₉Se₃₂S₁₈", "family": "chalcogenide glasses", "design": {"Ge": 32, "As": 0, "Sb": 9, "Si": 9, "Ga": 0, "chalcogens": {"Se": 64, "S": 36}}, "nominal_atomic_percent": {"Ge": 32, "Sb": 9, "Si": 9, "Se": 32.0, "S": 18.0}, "method": "One small cell of this glass, which a learned potential quenched from the melt. r²SCAN-D3 in the DFT code relaxed the atoms without spin, in a cell whose volume the potential had set, and HSE06 was run on the result. A gap lies between a cell's highest filled and lowest empty levels at Γ. The gap without tail states leaves about four orbitals per hundred atoms out of each band. The formation energy is from the elements' crystals, with no correction. The quench is many orders of magnitude faster than any real melt's, and the glass has no hydrogen or pores, so a deposited film may be denser or lighter. This composition may crystallise or unmix when it is really melted. In tests r²SCAN-D3 lowered the potential's resting cells by 20 to 75 meV/atom, so the potential's structures are approximate.", "check_against_measurements": "None of these values has been checked against measurements.", "atoms_in_the_cell": {"Ge": 25, "S": 14, "Sb": 6, "Se": 25, "Si": 8}, "shows_crystalline_order": false, "formation_energy_ev_per_atom": -0.224, "r2scan_gap_ev": 1.12, "r2scan_gap_without_tail_states_ev": 1.625, "hse06_gap_ev": 1.492, "hse06_gap_without_tail_states_ev": 2.033, "relaxation": {"converged": true, "steps": 27, "energy_change_ev": -2.553, "largest_force_left_ev_per_angstrom": 0.045}, "structure_from_the_learned_potential": {"cubic_cell_side_angstrom": 12.919, "positions_angstrom": {"Ge": [[10.141, 8.271, 8.117], [12.234, 1.081, 4.629], [9.1, 2.546, 5.03], [10.825, 12.366, 12.291], [10.561, 2.08, 3.038], [8.367, 5.132, 4.874], [5.482, 8.297, 9.12], [8.077, 1.572, 9.127], [9.653, 0.897, 1.026], [11.919, 7.23, 6.779], [10.439, 6.451, 2.089], [3.299, 7.591, 10.274], [1.549, 9.55, 10.414], [4.49, 4.924, 1.628], [6.246, 7.839, 6.795], [11.052, 6.173, 11.603], [12.083, 11.591, 9.106], [8.225, 11.875, 4.275], [10.405, 12.485, 7.411], [3.598, 2.647, 1.947], [10.897, 9.808, 1.984], [9.36, 10.676, 11.149], [11.419, 4.167, 2.094], [2.914, 6.861, 1.137], [5.054, 7.182, 4.67]], "S": [[12.216, 11.081, 0.577], [6.247, 1.887, 7.72], [5.638, 1.1, 11.041], [1.795, 5.728, 12.322], [2.247, 2.363, 0.118], [7.326, 7.596, 10.345], [0.392, 3.509, 9.326], [2.175, 9.682, 2.831], [5.533, 8.894, 3.233], [2.067, 3.73, 6.579], [7.453, 1.06, 4.789], [12.079, 7.877, 1.523], [3.015, 1.076, 8.756], [11.872, 3.787, 12.749]], "Sb": [[4.794, 10.679, 12.235], [8.508, 9.61, 0.585], [8.338, 9.57, 6.593], [11.418, 9.173, 10.329], [8.175, 11.574, 8.788], [2.93, 1.183, 4.18]], "Se": [[4.537, 8.012, 12.431], [4.764, 12.255, 3.654], [7.31, 5.659, 7.291], [10.78, 11.943, 5.04], [5.305, 10.66, 9.608], [11.553, 4.913, 6.231], [4.065, 4.178, 9.59], [12.581, 8.779, 5.082], [5.679, 1.523, 1.492], [0.798, 4.467, 2.711], [6.06, 5.256, 3.555], [0.933, 6.893, 8.168], [12.196, 0.503, 10.649], [0.892, 0.097, 3.086], [3.297, 9.768, 6.033], [9.8, 4.889, 9.881], [8.678, 2.529, 12.453], [1.333, 10.914, 8.42], [9.352, 7.246, 4.096], [10.047, 1.993, 7.356], [2.296, 11.191, 12.034], [8.017, 12.102, 1.602], [9.027, 6.498, 0.159], [5.778, 4.71, 12.511], [2.708, 6.491, 4.574]], "Si": [[1.014, 4.066, 0.471], [4.854, 2.069, 9.284], [8.644, 6.601, 8.971], [2.347, 3.077, 8.584], [1.878, 8.592, 4.663], [0.469, 4.739, 7.577], [6.388, 2.525, 12.526], [3.978, 10.172, 3.877]]}}, "structure_relaxed_by_dft": {"cubic_cell_side_angstrom": 12.919, "positions_angstrom": {"Ge": [[10.045, 8.141, 8.152], [12.298, 1.038, 4.563], [8.38, 2.022, 5.101], [10.736, 12.294, 12.163], [10.282, 1.787, 3.275], [8.307, 5.116, 4.707], [5.2, 8.055, 9.053], [8.829, 2.248, 9.388], [9.647, 0.713, 1.05], [11.867, 7.115, 6.811], [10.245, 6.268, 2.187], [2.983, 7.547, 10.342], [2.482, 10.158, 9.94], [4.419, 5.104, 1.749], [6.215, 7.983, 6.753], [11.417, 6.464, 12.213], [12.141, 11.645, 9.087], [8.64, 11.189, 4.202], [10.399, 12.482, 7.464], [3.643, 2.72, 2.09], [10.799, 9.762, 1.696], [9.226, 10.697, 10.965], [11.3, 3.948, 2.34], [2.799, 7.127, 1.293], [5.017, 7.308, 4.666]], "S": [[12.142, 10.755, 0.082], [6.803, 2.504, 8.23], [5.661, 1.376, 11.458], [1.724, 5.821, 12.559], [2.328, 2.479, 0.205], [7.095, 7.316, 10.146], [0.595, 3.243, 9.152], [1.808, 9.682, 2.898], [5.292, 8.767, 2.952], [2.381, 3.767, 6.547], [7.439, 12.87, 5.215], [11.943, 7.575, 1.43], [3.652, 1.186, 8.708], [11.905, 3.879, 0.08]], "Sb": [[4.894, 10.728, 12.175], [8.356, 9.604, 0.318], [8.353, 9.653, 6.726], [11.359, 9.3, 10.246], [8.067, 11.72, 8.713], [2.68, 0.781, 3.818]], "Se": [[4.422, 8.077, 12.31], [4.452, 12.104, 2.6], [7.193, 5.742, 7.004], [10.989, 11.757, 5.221], [4.996, 10.595, 9.444], [11.776, 4.83, 6.034], [4.059, 4.335, 9.805], [12.515, 8.69, 5.156], [5.952, 1.876, 2.009], [0.708, 4.393, 2.959], [5.783, 5.146, 3.962], [0.766, 6.712, 8.287], [12.158, 0.535, 10.673], [0.57, 0.298, 2.531], [3.403, 10.134, 5.79], [9.697, 4.707, 9.655], [8.809, 2.663, 12.762], [1.384, 11.339, 8.157], [9.159, 7.358, 4.018], [10.125, 1.923, 7.146], [2.492, 11.523, 11.937], [7.903, 12.032, 1.412], [9.064, 6.309, 0.125], [5.837, 4.863, 12.762], [2.735, 6.659, 4.885]], "Si": [[1.06, 4.114, 0.706], [5.226, 2.37, 9.605], [8.532, 6.399, 8.811], [2.652, 3.053, 8.553], [1.813, 8.726, 4.812], [0.623, 4.575, 7.47], [6.542, 2.702, 0.017], [3.781, 10.203, 3.518]]}}, "run_times": ["a learned potential's quench at 0.5 K/ps in LAMMPS, 4 melts to a run, 4 runs (400 atoms): 5,966 to 8,930 s each on 4 vCPUs (AMD EPYC, Intel Xeon).", "a learned potential's quench of 6 small cells in LAMMPS (82 atoms): 344 s on 4 vCPUs (AMD EPYC).", "r²SCAN-D3 relaxation, 6 runs (77 to 82 atoms): 144 to 432 s each on 16 vCPUs (AMD EPYC, Intel Xeon).", "r²SCAN-D3 single point, 6 runs (77 to 82 atoms): 9 to 23 s each on 16 vCPUs (AMD EPYC).", "HSE06 single point, 6 runs (77 to 82 atoms): 21 to 41 s each on 16 vCPUs (AMD EPYC, Intel Xeon)."]}